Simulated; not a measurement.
{"series": "Competing phases: rock-salt CaO with n times 1 Sr for Ca, with its cations in a quasi-random order, stress-free", "what_changes": "the share", "about": "These values are gathered from the members' own records, and the series may have further members that aren't given here. A pair of members is compared in the methods that have both. The methods disagree on it if two put it in opposite orders, each by more than any stated margin, and it's otherwise too close to tell if one is within that margin. Signs are counted likewise. A percentage is null where the mean size is within the margin. Agreement between methods doesn't show that they're right.", "quantities": [{"quantity": "its energy over the compounds into which it could split, in meV per formula unit", "methods_and_checks": ["DFT in VASP at 0 K, in small ordered cells, from structures that the learned potential PET-MAD proposed. Each functional has its own relaxations, but for HSE06, which is on the r²SCAN+rVV10 structures. For such cells it has no check against measurements. A doped cell is one arrangement in one shape of cell, either of which can decide the sign of a change."], "members": [{"member": "n = 1 in 16 formula units, Ca₁₅SrO₁₆", "r²SCAN+rVV10": 17.9, "PBEsol": 16.7, "LDA": 18.4, "HSE06": 18.0}, {"member": "n = 2 in 16 formula units, Ca₁₄Sr₂O₁₆", "r²SCAN+rVV10": 31.2, "PBEsol": 29.1, "LDA": 32.0, "HSE06": 30.5}, {"member": "n = 4 in 16 formula units, Ca₁₂Sr₄O₁₆", "r²SCAN+rVV10": 53.6, "PBEsol": 49.9, "LDA": 54.9, "HSE06": 51.3}, {"member": "n = 8 in 16 formula units, Ca₈Sr₈O₁₆", "note": "As the cell repeats, its added Sr atoms form an endless network of sites under 4 Å apart.", "r²SCAN+rVV10": 71.8, "PBEsol": 66.8, "LDA": 73.5, "HSE06": 68.0}], "agreement": {"margin": 1.5, "all methods": {"on_each_member's_sign": {"agree": 4, "disagree": 0}, "on_each_pair's_order": {"agree": 6, "disagree": 0}}, "PBEsol against r²SCAN+rVV10": {"on_each_member's_sign": {"agree": 4, "disagree": 0}, "on_each_pair's_order": {"agree": 6, "disagree": 0}, "mean_difference": -3.0, "mean_absolute_difference_as_percent_of_the_mean_size": 6.9, "mean_absolute_difference_in_changes_between_members_as_percent_of_their_mean_size": 7.1}, "LDA against r²SCAN+rVV10": {"on_each_member's_sign": {"agree": 4, "disagree": 0}, "on_each_pair's_order": {"agree": 6, "disagree": 0}, "mean_difference": 1.08, "mean_absolute_difference_as_percent_of_the_mean_size": 2.5, "mean_absolute_difference_in_changes_between_members_as_percent_of_their_mean_size": 2.2}, "HSE06 against r²SCAN+rVV10": {"on_each_member's_sign": {"agree": 4, "disagree": 0}, "on_each_pair's_order": {"agree": 6, "disagree": 0}, "mean_difference": -1.67, "mean_absolute_difference_as_percent_of_the_mean_size": 4.0, "mean_absolute_difference_in_changes_between_members_as_percent_of_their_mean_size": 7.2}}}]}